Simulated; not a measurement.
{"material": "Im-3m Fe(100) on P4mm PbTiO₃(100)", "family": "metals on semiconductors and insulators", "design": {"substrate": "PbTiO3", "film": "Fe", "fit": 1}, "method": "One abrupt interface between two stoichiometric slabs in vacuum, at 0 K, with the film strained to the substrate. Indices are on the axes of each space group's standard setting. Each crystal was relaxed beforehand in r²SCAN+rVV10 in VASP. The learned potential PET-MAD ranked its faces and endings, and with D3 chose the arrangement, and but for magnetic metals and some other magnets set the film's thinning and inner displacements and each slab's far face, which DFT holds as they are. r²SCAN+rVV10 in our DFT code (PAW, 480 eV, dipole correction) relaxed up to 6 Å on each side of the interface, and the same atoms of each slab alone, for up to three pairs of endings. The values are those of the pair with the highest work of separation less the cost of its two cuts, which is the potential's less what the bare slabs gain in DFT. Band edges are those of the unstrained bulk crystals in HSE06, plus any spin–orbit shift from r²SCAN in VASP, lined up by the atoms' potentials in each slab's middle, and followed to the interface along any field there.", "check_against_measurements": {"summary": "The barriers were compared with published measurements on 249 pairs, whatever face was measured and with a pair's two barriers related by its measured gap, and were 0.45 eV off for electrons and 0.53 for holes (root mean square), with the largest misses on wide gaps. Their differences between two substrates under one metal beat predicting none, though for electrons only narrowly without the gaps of over 5 eV, but those between two metals on one substrate didn't: they were 0.44 eV off against 0.38, though 70% of those measured at 0.2 eV or more had the right sign. The works were compared with those of 62 pairs, mostly from liquid drops on ceramics or glass and then raised by 28% (the median by which the solid metals' calculated surface energies exceed their liquids' measured surface tensions), and were 0.76 J/m² too high on average, most of all on nitrides, SiC and diamond, and their differences were worse than predicting none (1.04 against 0.54 J/m²). The dipole is unchecked. Where two metals' barriers were calculated to differ by 0.65 eV or more, the measured difference was typically a third of that, so a ranking of metals is the calculation's, and may not hold in real contacts. The 25 electron barriers that were calculated at 0.6 eV or less, with 1.5 eV or more for holes, were 0.5 eV too low on average. About a fifth of the library was added after this comparison: most of its magnets, ordered alloys and semimetals, every crystal of over 24 atoms, and those with Pr, Nd or a noble gas. Eleven electron barriers with those metals, seven of them Cr's, were then 0.77 eV off, or 0.43 without Cr on BN, which was 2.2 eV too low. Three more were stopped unfinished.", "properties": {"electron barrier": {"bar": "missed, with an error in a change of substrate of 0.63 eV, against a bar of 0.40 and 1.31 for predicting no change", "least_change_taken_as_resolved": "0.65 eV"}, "hole barrier": {"bar": "missed, with an error in a change of substrate of 0.80 eV, against a bar of 0.40 and 1.71 for predicting no change", "least_change_taken_as_resolved": "0.8 eV"}}, "failed": {"a barrier's change between two metals on one substrate": "an error of 0.44 eV, against a bar of 0.40 and 0.38 for predicting no change", "work of separation": "an error in a change of 1.04 J/m², against a bar of 0.45 and 0.54 for predicting no change"}}, "known_limit": "Against measurements of liquid metals on crystals with a gap, this method's works of separation did worse than predicting no change. They are those of ideal, clean faces, and can be many times the measured ones, above all on diamond, SiC and nitrides.", "warnings": ["Nothing tests how far the two crystals would react in time, or whether this interface could be grown. Other faces, endings or oxygen contents can give very different values."], "substrate": {"formula": "PbTiO3", "space_group": "P4mm", "lattice_lengths_A": [3.895, 3.895, 4.133], "face": "(100)", "cells_in_the_ending": 1, "outer_planes_before_relaxing": "TiO₂, PbO at 1.9 Å", "on_the_relaxed_bare_face": "each element's outermost atom lies at a depth of 0.0 Å for O, 0.2 Å for Ti and 1.8 Å for Pb", "hse06_gap_eV": 2.86, "r2scan_rvv10_gap_without_spin_orbit_coupling_eV": 2.0, "spin_orbit_coupling_included": true, "bare_ionisation_energy_eV": 6.12, "bare_electron_affinity_eV": 3.27}, "film": {"formula": "Fe", "space_group": "Im-3m", "lattice_lengths_A": [2.855, 2.855, 2.855], "face": "(100)", "cells_in_the_ending": 1, "outer_planes_before_relaxing": "Fe, Fe at 1.4 Å, Fe at 2.9 Å", "note": "The lattice lengths are the unstrained crystal's, and the bare levels the strained film's.", "bare_work_function_eV": 3.86}, "fit": "2 cells of Fe(100) on 1 of PbTiO₃(100), with [011] along [010], in 16.1 Å² and 43 atoms; the film is strained by +2.4% and −3.5% in the plane and +0.6% along its normal", "values": {"electron_barrier_eV": 1.01, "hole_barrier_eV": 1.84, "work_of_separation_J_per_m2": 2.63, "shortest_distance_across_A": 1.9, "interface_dipole_eV": -0.42}, "standard_errors": {}, "definitions": {"electron_barrier_eV": "The substrate's conduction edge less the Fermi level.", "hole_barrier_eV": "The Fermi level less the substrate's valence edge.", "work_of_separation_J_per_m2": "The energy to part the interface into two relaxed slabs, with the film still strained.", "shortest_distance_across_A": "The shortest distance between an atom of the substrate and one of the film.", "interface_dipole_eV": "How far joining raises the film's levels against the substrate's, from where a common vacuum level puts them."}, "search": ["the learned potential PET-MAD, with D3's dispersion, relaxed 32 placings of 2 pairs of endings, and has a work of separation of 4.37 J/m² for this one", "PbTiO₃ ends, before relaxing and in one cell of its face, in TiO₂, PbO at 1.9 Å", "the potential has no spin, and was given Cr in place of Fe", "in the search, ferromagnetic Fe kept its bulk's structure throughout"], "other_endings": [], "bonding": "shortest distance across 1.90 Å (Fe–O, the film's atom first); contacts within 1.17 times their covalent radii and 0.7 Å of both atoms' shortest: Fe–O 12.4 per nm² at 1.90–1.92 Å, Fe–Ti 6.2 per nm² at 3.32 Å", "structure": {"cell_A": [[3.895, 0.0, 0.0], [0.0, 4.133, 0.0], [0.0, 0.0, 44.8]], "symbols": "Pb O Ti O O Pb O Ti O O Pb O Ti O O Pb O Ti O O Pb O Ti O O Fe Fe Fe Fe Fe Fe Fe Fe Fe Fe Fe Fe Fe Fe Fe Fe Fe Fe", "substrate_atoms": 25, "positions_from_the_learned_potential_A": [[0.01, 3.96, 6.98], [1.95, 2.58, 6.96], [1.95, 2.21, 8.81], [1.94, 0.44, 8.82], [3.89, 2.58, 8.84], [0.01, 4.12, 10.84], [1.94, 2.56, 10.82], [1.95, 2.23, 12.75], [1.95, 0.44, 12.75], [0.0, 2.54, 12.75], [0.0, 0.02, 14.7], [1.95, 2.54, 14.7], [1.95, 2.23, 16.64], [1.95, 0.44, 16.64], [0.0, 2.54, 16.64], [0.0, 0.02, 18.59], [1.95, 2.54, 18.59], [1.94, 2.23, 20.54], [1.95, 0.45, 20.56], [0.0, 2.55, 20.55], [0.0, 0.04, 22.44], [1.95, 2.54, 22.47], [1.95, 2.37, 24.47], [1.95, 0.33, 24.5], [0.0, 2.42, 24.46], [3.89, 2.39, 37.84], [3.89, 0.32, 36.4], [3.89, 2.39, 34.96], [3.89, 0.32, 33.53], [3.89, 2.39, 32.09], [3.89, 0.32, 30.65], [3.89, 2.39, 29.22], [3.89, 0.32, 27.78], [3.89, 2.39, 26.34], [1.95, 0.32, 37.84], [1.95, 2.39, 36.4], [1.95, 0.32, 34.96], [1.95, 2.39, 33.53], [1.95, 0.32, 32.09], [1.95, 2.39, 30.65], [1.95, 0.32, 29.22], [1.95, 2.39, 27.78], [1.95, 0.32, 26.34]], "relaxed_positions_A": [[0.01, 3.96, 6.98], [1.95, 2.58, 6.96], [1.95, 2.21, 8.81], [1.94, 0.44, 8.82], [3.89, 2.58, 8.84], [0.01, 4.12, 10.84], [1.94, 2.56, 10.82], [1.95, 2.23, 12.75], [1.95, 0.44, 12.75], [0.0, 2.54, 12.75], [0.0, 0.02, 14.7], [1.95, 2.54, 14.7], [1.95, 2.23, 16.64], [1.95, 0.44, 16.64], [0.0, 2.54, 16.64], [0.0, 0.02, 18.59], [1.95, 2.54, 18.59], [1.95, 2.24, 20.55], [1.95, 0.45, 20.56], [-0.0, 2.56, 20.54], [-0.0, 0.05, 22.48], [1.95, 2.52, 22.47], [1.95, 2.33, 24.43], [1.95, 0.36, 24.44], [0.0, 2.44, 24.45], [3.9, 2.39, 37.85], [3.9, 0.32, 36.41], [3.9, 2.39, 34.97], [3.9, 0.32, 33.54], [3.9, 2.39, 32.1], [3.89, 0.33, 30.67], [3.9, 2.4, 29.21], [3.9, 0.33, 27.83], [3.9, 2.4, 26.37], [1.95, 0.32, 37.85], [1.95, 2.39, 36.41], [1.95, 0.32, 34.97], [1.95, 2.39, 33.54], [1.95, 0.32, 32.1], [1.95, 2.39, 30.67], [1.95, 0.33, 29.22], [1.95, 2.4, 27.75], [1.95, 0.31, 26.34]], "largest_force_eV_per_A": 0.044}, "run_times": ["structure search with the learned potential PET-MAD and D3 (43 atoms): 151 s on 16 vCPUs (AMD EPYC).", "r²SCAN+rVV10 potentials and edges of a bulk crystal in our DFT code (5 atoms): 4 s on 16 vCPUs (AMD EPYC).", "HSE06 band edges of a bulk crystal in our DFT code (5 atoms): 10 s on 16 vCPUs (AMD EPYC).", "r²SCAN+rVV10 relaxation of a slab in our DFT code, 3 runs (18 to 43 atoms): 38 to 378 s each on 16 vCPUs (Intel Xeon).", "r²SCAN+rVV10 single point of a slab in our DFT code, 3 runs (18 to 43 atoms): 36 to 265 s each on 16 vCPUs (Intel Xeon)."]}